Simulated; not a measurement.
{"series": "Thermal ALD from MoH2Cp2 and H2", "what_changes": "the film or its face", "about": "These values are gathered from the members' own records, and the series may have further members that aren't given here. A pair of members is compared in the methods that have both. The methods disagree on it if two put it in opposite orders, each by more than any stated margin, and it's otherwise too close to tell if one is within that margin. Signs are counted likewise. A percentage is null where the mean size is within the margin. Agreement between methods doesn't show that they're right.", "quantities": [{"quantity": "the lowest temperature at which one dose of the precursor by itself leaves a C atom a nm² in broken ligands, in K", "methods_and_checks": ["Our own mean-field simulations of thermal ALD on one face of the film, every 25 °C from 50 to 650 °C, with rate constants from plane-wave DFT: rev-vdW-DF2's structures and vibrations, and each functional's single points. Doses are 10 Pa of the precursor for 2 s and 100 Pa of each co-reactant for 10 s. optB88-vdW is close kin to rev-vdW-DF2, and RPBE has no dispersion, which can give a molecule a false barrier to landing. The model has only the film's own surface and buries free carbon only where a quantity says so, so it can miss the decomposition that ends a real window. It assumes that by-products never return, so that an uphill cycle can run, that a dose of Si or B limits itself, and that just one layer of a compound film can react in a cycle, and mixes freely. It also assumes that H and a co-reactant's own species don't crowd the precursor's, though in DFT's layers they do. Many windows rest on that, so a note gives rev-vdW-DF2's value with shared crowding where it differs. Each cycle has its own list of steps, whose choice can change a carbon-bearing precursor's growth hundreds of times, and decide whether there is any. A full layer can jam, since a step's products need their whole size in it, which can give a false lack of growth. Growth can be very sensitive to those sizes: making one residue 7% smaller cut one cycle's a hundredfold, and giving fragments that differ only in H their own sizes, in place of one, moved some onsets by over 200 K, in several functionals alike. Growth counts as the film's where it's near its composition, the precursor doesn't go on depositing with its residues, and no one foreign solid stays favoured, with over one atom a nm² of its foreign elements on the face, through all the doses (in unlimited growth, the precursor's) of the last cycle, or of most of the last ones where they swing. One usually is after some dose, so a real film may be impure. Growth doesn't count as self-limited where a longer dose of the precursor, or of a co-reactant with Al or Zn, was found to raise the deposit steeply, to several layers. All four functionals put every checked deposition from a halide, a carbonyl or RuO4 too far uphill, by about half of its enthalpy's mean size, so a lack of growth, or etching, may be false even where they agree. This model missed our pass mark against published processes (70% of each outcome right, and temperatures within 50 K, better than guessing their median and 75% in order). So did an earlier version, whose cases guided its changes. It ran at its own doses, on flat faces, and is fitted to no case, but wasn't built blind to any. Growth counted, self-limited or not, at any temperature that the paper tried, unless one foreign solid stayed favoured. The figures are rev-vdW-DF2's. Its new cases are too few for a pass. Of 6 processes that grew the metal, it grew it in 3, but all of those are just old cases with one more dose. In 6 that grew an oxide or a nitride, it grew no metal, but nothing else either. For 7 precursors, its temperatures of decomposition were a mean 219 K from the published ones (42% of the absolute temperature; +162 K with its sign), or 120 K (23%; +40 K) if their carbon can become graphite, against 85 K for guessing their median. Many of the published ones are only upper bounds, and one is disputed. On the old cases, which are no test of the changes, it grew the metal in 19 of the 24 that did (RPBE in 4, and rev-vdW-DF2 in 2 if every adsorbate crowds every other), and wrongly in 3 of the 11 that didn't. It was off by 78 K (16%; +58 K) in 18 lowest reported temperatures of growth, against 47 K for guessing, and by 267 K (50%; +255 K) in 8 of decomposition, or 126 K (24%; +37 K) with graphite, against 86 K. Temperatures outside 50 to 650 °C count as those ends, and without graphite 9 of the 15 precursors didn't decompose below 650 °C. Most of the processes that grew the metal burn the ligands of Ru, Rh or Ir, and none confirms the model's growth from a chloride, or of a silicide or an aluminide. The model also missed our pass mark on published processes for Co, Cu, Ni, Pt, W and four nitrides, with no silicide or aluminide among them. They were listed beforehand, but the model was then changed after runs on closely related cycles, and a few weren't calculated. In rev-vdW-DF2 it grew the metal in 13 of 15 that did (7 if every adsorbate crowds every other, and 4 in RPBE), though two of those were only a Cu precursor's own decomposition. The count stayed at 13 until more of nitrogen's steps were added, which made it 14, but that came after these results had been seen, so the gain is no test. It grew the metal in just 2 of 12 more that had been set aside as poorer tests. It grew a conducting nitride in 2 of 10 that did, and only from 450 °C. Of 28 that gave an oxide, another nitride or nothing, it wrongly grew the conductor in 11 (4 with that crowding), and nothing in 14. With O₂ or O₃ as the only co-reactant, all 12 processes of Co, Cu, Ni and W really gave oxides, but it gave the metal in 7. It was off by a mean 122 K (23% of the absolute temperature; +89 K with its sign) in 11 lowest reported temperatures of growth, most of all on the nitrides, against 79 K for guessing their median. In 11 temperatures of decomposition, many only bounds and none on Cu or Ni, it was off by 264 K (51%; +264 K), or 135 K (26%; +84 K) with graphite, against 66 K. Those figures count as 650 °C the 2 that didn't grow below that, and the 7 that didn't decompose (1 with graphite)."], "members": [{"member": "Mo(110)", "note": "Perhaps lower in rev-vdW-DF2, r²SCAN+rVV10, optB88-vdW and RPBE. As the precursor lands, a ligand already lets go of much of its hold on the metal, so its binding includes that, and its first barriers aren't those of the whole molecule. Whether a search finds such a form is partly chance, and can make similar precursors' binding differ by over 2 eV. The precursor's carbon has no sink in the model's main runs, so any that stays shuts the face, and limits the growth by assumption. A lack of deposition by the precursor alone, or a window's upper end, is therefore no sign that it's stable. In the other limit, if its carbon can also become graphite with no barrier, which may be too easy, the precursor alone first goes on depositing at 75 °C in rev-vdW-DF2. Only bare C atoms and chains become graphite, so any other fragments can jam the face, and delay that by over 100 K.", "rev-vdW-DF2": 323.0, "r²SCAN+rVV10": 323.0, "optB88-vdW": 323.0, "RPBE": 323.0}, {"member": "Mo(111)", "note": "Perhaps lower in rev-vdW-DF2, r²SCAN+rVV10, optB88-vdW and RPBE. With shared crowding, 373 K. As the precursor lands, a ligand already lets go of much of its hold on the metal, so its binding includes that, and its first barriers aren't those of the whole molecule. Whether a search finds such a form is partly chance, and can make similar precursors' binding differ by over 2 eV. The precursor's carbon has no sink in the model's main runs, so any that stays shuts the face, and limits the growth by assumption. A lack of deposition by the precursor alone, or a window's upper end, is therefore no sign that it's stable. In the other limit, if its carbon can also become graphite with no barrier, which may be too easy, the precursor alone first goes on depositing at 125 °C in rev-vdW-DF2. Only bare C atoms and chains become graphite, so any other fragments can jam the face, and delay that by over 100 K.", "rev-vdW-DF2": 323.0, "r²SCAN+rVV10": 323.0, "optB88-vdW": 323.0, "RPBE": 323.0}, {"member": "Mo(321)", "note": "Perhaps lower in rev-vdW-DF2, r²SCAN+rVV10, optB88-vdW and RPBE. In the model all sites are alike, and each fragment and top has the best place that was found, so on this face every site can act as the step's edge, and the terraces have no paths of their own. As the precursor lands, a ligand already lets go of much of its hold on the metal, so its binding includes that, and its first barriers aren't those of the whole molecule. Whether a search finds such a form is partly chance, and can make similar precursors' binding differ by over 2 eV. The precursor's carbon has no sink in the model's main runs, so any that stays shuts the face, and limits the growth by assumption. A lack of deposition by the precursor alone, or a window's upper end, is therefore no sign that it's stable. In the other limit, if its carbon can also become graphite with no barrier, which may be too easy, the precursor alone first goes on depositing at 150 °C in rev-vdW-DF2. Only bare C atoms and chains become graphite, so any other fragments can jam the face, and delay that by over 100 K. Near or below the simulated amounts of C*, DFT's layers rebuild the face or react, so their saturation is unsure, and a real face may go on reacting.", "rev-vdW-DF2": 323.0, "r²SCAN+rVV10": 323.0, "optB88-vdW": 323.0, "RPBE": 323.0}], "agreement": {"margin": 25.0, "all methods but RPBE": {"on_each_member's_sign": {"agree": 3, "disagree": 0}, "on_each_pair's_order": {"agree": 0, "disagree": 0, "too_close_to_tell": 3}}, "all methods": {"on_each_member's_sign": {"agree": 3, "disagree": 0}, "on_each_pair's_order": {"agree": 0, "disagree": 0, "too_close_to_tell": 3}}, "r²SCAN+rVV10 against rev-vdW-DF2": {"on_each_member's_sign": {"agree": 3, "disagree": 0}, "on_each_pair's_order": {"agree": 0, "disagree": 0, "too_close_to_tell": 3}, "mean_difference": 0.0, "mean_absolute_difference_as_percent_of_the_mean_size": 0.0, "mean_absolute_difference_in_changes_between_members_as_percent_of_their_mean_size": null}, "optB88-vdW against rev-vdW-DF2": {"on_each_member's_sign": {"agree": 3, "disagree": 0}, "on_each_pair's_order": {"agree": 0, "disagree": 0, "too_close_to_tell": 3}, "mean_difference": 0.0, "mean_absolute_difference_as_percent_of_the_mean_size": 0.0, "mean_absolute_difference_in_changes_between_members_as_percent_of_their_mean_size": null}, "RPBE against rev-vdW-DF2": {"on_each_member's_sign": {"agree": 3, "disagree": 0}, "on_each_pair's_order": {"agree": 0, "disagree": 0, "too_close_to_tell": 3}, "mean_difference": 0.0, "mean_absolute_difference_as_percent_of_the_mean_size": 0.0, "mean_absolute_difference_in_changes_between_members_as_percent_of_their_mean_size": null}}}, {"quantity": "the lowest temperature at which the precursor by itself goes on depositing if its carbon can also become graphite with no barrier, in K", "methods_and_checks": ["Our own mean-field simulations of thermal ALD on one face of the film, every 25 °C from 50 to 650 °C, with rate constants from plane-wave DFT: rev-vdW-DF2's structures and vibrations, and each functional's single points. Doses are 10 Pa of the precursor for 2 s and 100 Pa of each co-reactant for 10 s. optB88-vdW is close kin to rev-vdW-DF2, and RPBE has no dispersion, which can give a molecule a false barrier to landing. The model has only the film's own surface and buries free carbon only where a quantity says so, so it can miss the decomposition that ends a real window. It assumes that by-products never return, so that an uphill cycle can run, that a dose of Si or B limits itself, and that just one layer of a compound film can react in a cycle, and mixes freely. It also assumes that H and a co-reactant's own species don't crowd the precursor's, though in DFT's layers they do. Many windows rest on that, so a note gives rev-vdW-DF2's value with shared crowding where it differs. Each cycle has its own list of steps, whose choice can change a carbon-bearing precursor's growth hundreds of times, and decide whether there is any. A full layer can jam, since a step's products need their whole size in it, which can give a false lack of growth. Growth can be very sensitive to those sizes: making one residue 7% smaller cut one cycle's a hundredfold, and giving fragments that differ only in H their own sizes, in place of one, moved some onsets by over 200 K, in several functionals alike. Growth counts as the film's where it's near its composition, the precursor doesn't go on depositing with its residues, and no one foreign solid stays favoured, with over one atom a nm² of its foreign elements on the face, through all the doses (in unlimited growth, the precursor's) of the last cycle, or of most of the last ones where they swing. One usually is after some dose, so a real film may be impure. Growth doesn't count as self-limited where a longer dose of the precursor, or of a co-reactant with Al or Zn, was found to raise the deposit steeply, to several layers. All four functionals put every checked deposition from a halide, a carbonyl or RuO4 too far uphill, by about half of its enthalpy's mean size, so a lack of growth, or etching, may be false even where they agree. This model missed our pass mark against published processes (70% of each outcome right, and temperatures within 50 K, better than guessing their median and 75% in order). So did an earlier version, whose cases guided its changes. It ran at its own doses, on flat faces, and is fitted to no case, but wasn't built blind to any. Growth counted, self-limited or not, at any temperature that the paper tried, unless one foreign solid stayed favoured. The figures are rev-vdW-DF2's. Its new cases are too few for a pass. Of 6 processes that grew the metal, it grew it in 3, but all of those are just old cases with one more dose. In 6 that grew an oxide or a nitride, it grew no metal, but nothing else either. For 7 precursors, its temperatures of decomposition were a mean 219 K from the published ones (42% of the absolute temperature; +162 K with its sign), or 120 K (23%; +40 K) if their carbon can become graphite, against 85 K for guessing their median. Many of the published ones are only upper bounds, and one is disputed. On the old cases, which are no test of the changes, it grew the metal in 19 of the 24 that did (RPBE in 4, and rev-vdW-DF2 in 2 if every adsorbate crowds every other), and wrongly in 3 of the 11 that didn't. It was off by 78 K (16%; +58 K) in 18 lowest reported temperatures of growth, against 47 K for guessing, and by 267 K (50%; +255 K) in 8 of decomposition, or 126 K (24%; +37 K) with graphite, against 86 K. Temperatures outside 50 to 650 °C count as those ends, and without graphite 9 of the 15 precursors didn't decompose below 650 °C. Most of the processes that grew the metal burn the ligands of Ru, Rh or Ir, and none confirms the model's growth from a chloride, or of a silicide or an aluminide. The model also missed our pass mark on published processes for Co, Cu, Ni, Pt, W and four nitrides, with no silicide or aluminide among them. They were listed beforehand, but the model was then changed after runs on closely related cycles, and a few weren't calculated. In rev-vdW-DF2 it grew the metal in 13 of 15 that did (7 if every adsorbate crowds every other, and 4 in RPBE), though two of those were only a Cu precursor's own decomposition. The count stayed at 13 until more of nitrogen's steps were added, which made it 14, but that came after these results had been seen, so the gain is no test. It grew the metal in just 2 of 12 more that had been set aside as poorer tests. It grew a conducting nitride in 2 of 10 that did, and only from 450 °C. Of 28 that gave an oxide, another nitride or nothing, it wrongly grew the conductor in 11 (4 with that crowding), and nothing in 14. With O₂ or O₃ as the only co-reactant, all 12 processes of Co, Cu, Ni and W really gave oxides, but it gave the metal in 7. It was off by a mean 122 K (23% of the absolute temperature; +89 K with its sign) in 11 lowest reported temperatures of growth, most of all on the nitrides, against 79 K for guessing their median. In 11 temperatures of decomposition, many only bounds and none on Cu or Ni, it was off by 264 K (51%; +264 K), or 135 K (26%; +84 K) with graphite, against 66 K. Those figures count as 650 °C the 2 that didn't grow below that, and the 7 that didn't decompose (1 with graphite)."], "members": [{"member": "Mo(110)", "note": "With shared crowding, 473 K. As the precursor lands, a ligand already lets go of much of its hold on the metal, so its binding includes that, and its first barriers aren't those of the whole molecule. Whether a search finds such a form is partly chance, and can make similar precursors' binding differ by over 2 eV. The precursor's carbon has no sink in the model's main runs, so any that stays shuts the face, and limits the growth by assumption. A lack of deposition by the precursor alone, or a window's upper end, is therefore no sign that it's stable. In the other limit, if its carbon can also become graphite with no barrier, which may be too easy, the precursor alone first goes on depositing at 75 °C in rev-vdW-DF2. Only bare C atoms and chains become graphite, so any other fragments can jam the face, and delay that by over 100 K.", "rev-vdW-DF2": 348.0, "r²SCAN+rVV10": 373.0, "optB88-vdW": 448.0, "RPBE": 373.0}, {"member": "Mo(111)", "note": "With shared crowding, 473 K. As the precursor lands, a ligand already lets go of much of its hold on the metal, so its binding includes that, and its first barriers aren't those of the whole molecule. Whether a search finds such a form is partly chance, and can make similar precursors' binding differ by over 2 eV. The precursor's carbon has no sink in the model's main runs, so any that stays shuts the face, and limits the growth by assumption. A lack of deposition by the precursor alone, or a window's upper end, is therefore no sign that it's stable. In the other limit, if its carbon can also become graphite with no barrier, which may be too easy, the precursor alone first goes on depositing at 125 °C in rev-vdW-DF2. Only bare C atoms and chains become graphite, so any other fragments can jam the face, and delay that by over 100 K.", "rev-vdW-DF2": 398.0, "r²SCAN+rVV10": 423.0, "optB88-vdW": 423.0, "RPBE": 448.0}, {"member": "Mo(321)", "note": "In the model all sites are alike, and each fragment and top has the best place that was found, so on this face every site can act as the step's edge, and the terraces have no paths of their own. As the precursor lands, a ligand already lets go of much of its hold on the metal, so its binding includes that, and its first barriers aren't those of the whole molecule. Whether a search finds such a form is partly chance, and can make similar precursors' binding differ by over 2 eV. The precursor's carbon has no sink in the model's main runs, so any that stays shuts the face, and limits the growth by assumption. A lack of deposition by the precursor alone, or a window's upper end, is therefore no sign that it's stable. In the other limit, if its carbon can also become graphite with no barrier, which may be too easy, the precursor alone first goes on depositing at 150 °C in rev-vdW-DF2. Only bare C atoms and chains become graphite, so any other fragments can jam the face, and delay that by over 100 K. Near or below the simulated amounts of C*, DFT's layers rebuild the face or react, so their saturation is unsure, and a real face may go on reacting.", "rev-vdW-DF2": 423.0, "r²SCAN+rVV10": 473.0, "optB88-vdW": 448.0, "RPBE": 498.0}], "agreement": {"margin": 25.0, "all methods but RPBE": {"on_each_member's_sign": {"agree": 3, "disagree": 0}, "on_each_pair's_order": {"agree": 0, "disagree": 0, "too_close_to_tell": 3}}, "all methods": {"on_each_member's_sign": {"agree": 3, "disagree": 0}, "on_each_pair's_order": {"agree": 0, "disagree": 0, "too_close_to_tell": 3}}, "r²SCAN+rVV10 against rev-vdW-DF2": {"on_each_member's_sign": {"agree": 3, "disagree": 0}, "on_each_pair's_order": {"agree": 2, "disagree": 0, "too_close_to_tell": 1}, "mean_difference": 33.3, "mean_absolute_difference_as_percent_of_the_mean_size": 8.6, "mean_absolute_difference_in_changes_between_members_as_percent_of_their_mean_size": 33.3}, "optB88-vdW against rev-vdW-DF2": {"on_each_member's_sign": {"agree": 3, "disagree": 0}, "on_each_pair's_order": {"agree": 0, "disagree": 0, "too_close_to_tell": 3}, "mean_difference": 50.0, "mean_absolute_difference_as_percent_of_the_mean_size": 12.8, "mean_absolute_difference_in_changes_between_members_as_percent_of_their_mean_size": 100.0}, "RPBE against rev-vdW-DF2": {"on_each_member's_sign": {"agree": 3, "disagree": 0}, "on_each_pair's_order": {"agree": 2, "disagree": 0, "too_close_to_tell": 1}, "mean_difference": 50.0, "mean_absolute_difference_as_percent_of_the_mean_size": 12.8, "mean_absolute_difference_in_changes_between_members_as_percent_of_their_mean_size": 66.7}}}, {"quantity": "the width of the film's window of self-limited growth up to 400 °C, in K (25 for each temperature in it)", "methods_and_checks": ["Our own mean-field simulations of thermal ALD on one face of the film, every 25 °C from 50 to 650 °C, with rate constants from plane-wave DFT: rev-vdW-DF2's structures and vibrations, and each functional's single points. Doses are 10 Pa of the precursor for 2 s and 100 Pa of each co-reactant for 10 s. optB88-vdW is close kin to rev-vdW-DF2, and RPBE has no dispersion, which can give a molecule a false barrier to landing. The model has only the film's own surface and buries free carbon only where a quantity says so, so it can miss the decomposition that ends a real window. It assumes that by-products never return, so that an uphill cycle can run, that a dose of Si or B limits itself, and that just one layer of a compound film can react in a cycle, and mixes freely. It also assumes that H and a co-reactant's own species don't crowd the precursor's, though in DFT's layers they do. Many windows rest on that, so a note gives rev-vdW-DF2's value with shared crowding where it differs. Each cycle has its own list of steps, whose choice can change a carbon-bearing precursor's growth hundreds of times, and decide whether there is any. A full layer can jam, since a step's products need their whole size in it, which can give a false lack of growth. Growth can be very sensitive to those sizes: making one residue 7% smaller cut one cycle's a hundredfold, and giving fragments that differ only in H their own sizes, in place of one, moved some onsets by over 200 K, in several functionals alike. Growth counts as the film's where it's near its composition, the precursor doesn't go on depositing with its residues, and no one foreign solid stays favoured, with over one atom a nm² of its foreign elements on the face, through all the doses (in unlimited growth, the precursor's) of the last cycle, or of most of the last ones where they swing. One usually is after some dose, so a real film may be impure. Growth doesn't count as self-limited where a longer dose of the precursor, or of a co-reactant with Al or Zn, was found to raise the deposit steeply, to several layers. All four functionals put every checked deposition from a halide, a carbonyl or RuO4 too far uphill, by about half of its enthalpy's mean size, so a lack of growth, or etching, may be false even where they agree. This model missed our pass mark against published processes (70% of each outcome right, and temperatures within 50 K, better than guessing their median and 75% in order). So did an earlier version, whose cases guided its changes. It ran at its own doses, on flat faces, and is fitted to no case, but wasn't built blind to any. Growth counted, self-limited or not, at any temperature that the paper tried, unless one foreign solid stayed favoured. The figures are rev-vdW-DF2's. Its new cases are too few for a pass. Of 6 processes that grew the metal, it grew it in 3, but all of those are just old cases with one more dose. In 6 that grew an oxide or a nitride, it grew no metal, but nothing else either. For 7 precursors, its temperatures of decomposition were a mean 219 K from the published ones (42% of the absolute temperature; +162 K with its sign), or 120 K (23%; +40 K) if their carbon can become graphite, against 85 K for guessing their median. Many of the published ones are only upper bounds, and one is disputed. On the old cases, which are no test of the changes, it grew the metal in 19 of the 24 that did (RPBE in 4, and rev-vdW-DF2 in 2 if every adsorbate crowds every other), and wrongly in 3 of the 11 that didn't. It was off by 78 K (16%; +58 K) in 18 lowest reported temperatures of growth, against 47 K for guessing, and by 267 K (50%; +255 K) in 8 of decomposition, or 126 K (24%; +37 K) with graphite, against 86 K. Temperatures outside 50 to 650 °C count as those ends, and without graphite 9 of the 15 precursors didn't decompose below 650 °C. Most of the processes that grew the metal burn the ligands of Ru, Rh or Ir, and none confirms the model's growth from a chloride, or of a silicide or an aluminide. The model also missed our pass mark on published processes for Co, Cu, Ni, Pt, W and four nitrides, with no silicide or aluminide among them. They were listed beforehand, but the model was then changed after runs on closely related cycles, and a few weren't calculated. In rev-vdW-DF2 it grew the metal in 13 of 15 that did (7 if every adsorbate crowds every other, and 4 in RPBE), though two of those were only a Cu precursor's own decomposition. The count stayed at 13 until more of nitrogen's steps were added, which made it 14, but that came after these results had been seen, so the gain is no test. It grew the metal in just 2 of 12 more that had been set aside as poorer tests. It grew a conducting nitride in 2 of 10 that did, and only from 450 °C. Of 28 that gave an oxide, another nitride or nothing, it wrongly grew the conductor in 11 (4 with that crowding), and nothing in 14. With O₂ or O₃ as the only co-reactant, all 12 processes of Co, Cu, Ni and W really gave oxides, but it gave the metal in 7. It was off by a mean 122 K (23% of the absolute temperature; +89 K with its sign) in 11 lowest reported temperatures of growth, most of all on the nitrides, against 79 K for guessing their median. In 11 temperatures of decomposition, many only bounds and none on Cu or Ni, it was off by 264 K (51%; +264 K), or 135 K (26%; +84 K) with graphite, against 66 K. Those figures count as 650 °C the 2 that didn't grow below that, and the 7 that didn't decompose (1 with graphite)."], "members": [{"member": "Mo(110)", "note": "As the precursor lands, a ligand already lets go of much of its hold on the metal, so its binding includes that, and its first barriers aren't those of the whole molecule. Whether a search finds such a form is partly chance, and can make similar precursors' binding differ by over 2 eV. The precursor's carbon has no sink in the model's main runs, so any that stays shuts the face, and limits the growth by assumption. A lack of deposition by the precursor alone, or a window's upper end, is therefore no sign that it's stable. In the other limit, if its carbon can also become graphite with no barrier, which may be too easy, the precursor alone first goes on depositing at 75 °C in rev-vdW-DF2. Only bare C atoms and chains become graphite, so any other fragments can jam the face, and delay that by over 100 K.", "rev-vdW-DF2": 0.0, "r²SCAN+rVV10": 0.0, "optB88-vdW": 0.0, "RPBE": 0.0}, {"member": "Mo(111)", "note": "As the precursor lands, a ligand already lets go of much of its hold on the metal, so its binding includes that, and its first barriers aren't those of the whole molecule. Whether a search finds such a form is partly chance, and can make similar precursors' binding differ by over 2 eV. The precursor's carbon has no sink in the model's main runs, so any that stays shuts the face, and limits the growth by assumption. A lack of deposition by the precursor alone, or a window's upper end, is therefore no sign that it's stable. In the other limit, if its carbon can also become graphite with no barrier, which may be too easy, the precursor alone first goes on depositing at 125 °C in rev-vdW-DF2. Only bare C atoms and chains become graphite, so any other fragments can jam the face, and delay that by over 100 K.", "rev-vdW-DF2": 0.0, "r²SCAN+rVV10": 0.0, "optB88-vdW": 0.0, "RPBE": 0.0}, {"member": "Mo(321)", "note": "In the model all sites are alike, and each fragment and top has the best place that was found, so on this face every site can act as the step's edge, and the terraces have no paths of their own. As the precursor lands, a ligand already lets go of much of its hold on the metal, so its binding includes that, and its first barriers aren't those of the whole molecule. Whether a search finds such a form is partly chance, and can make similar precursors' binding differ by over 2 eV. The precursor's carbon has no sink in the model's main runs, so any that stays shuts the face, and limits the growth by assumption. A lack of deposition by the precursor alone, or a window's upper end, is therefore no sign that it's stable. In the other limit, if its carbon can also become graphite with no barrier, which may be too easy, the precursor alone first goes on depositing at 150 °C in rev-vdW-DF2. Only bare C atoms and chains become graphite, so any other fragments can jam the face, and delay that by over 100 K. Near or below the simulated amounts of C*, DFT's layers rebuild the face or react, so their saturation is unsure, and a real face may go on reacting.", "rev-vdW-DF2": 0.0, "r²SCAN+rVV10": 0.0, "optB88-vdW": 0.0, "RPBE": 0.0}], "agreement": {"margin": 25.0, "all methods but RPBE": {"on_each_member's_sign": {"agree": 0, "disagree": 0, "too_close_to_tell": 3}, "on_each_pair's_order": {"agree": 0, "disagree": 0, "too_close_to_tell": 3}}, "all methods": {"on_each_member's_sign": {"agree": 0, "disagree": 0, "too_close_to_tell": 3}, "on_each_pair's_order": {"agree": 0, "disagree": 0, "too_close_to_tell": 3}}, "r²SCAN+rVV10 against rev-vdW-DF2": {"on_each_member's_sign": {"agree": 0, "disagree": 0, "too_close_to_tell": 3}, "on_each_pair's_order": {"agree": 0, "disagree": 0, "too_close_to_tell": 3}, "mean_difference": 0.0, "mean_absolute_difference_as_percent_of_the_mean_size": null, "mean_absolute_difference_in_changes_between_members_as_percent_of_their_mean_size": null}, "optB88-vdW against rev-vdW-DF2": {"on_each_member's_sign": {"agree": 0, "disagree": 0, "too_close_to_tell": 3}, "on_each_pair's_order": {"agree": 0, "disagree": 0, "too_close_to_tell": 3}, "mean_difference": 0.0, "mean_absolute_difference_as_percent_of_the_mean_size": null, "mean_absolute_difference_in_changes_between_members_as_percent_of_their_mean_size": null}, "RPBE against rev-vdW-DF2": {"on_each_member's_sign": {"agree": 0, "disagree": 0, "too_close_to_tell": 3}, "on_each_pair's_order": {"agree": 0, "disagree": 0, "too_close_to_tell": 3}, "mean_difference": 0.0, "mean_absolute_difference_as_percent_of_the_mean_size": null, "mean_absolute_difference_in_changes_between_members_as_percent_of_their_mean_size": null}}}]}